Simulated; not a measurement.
{"series": "Ordered monolayers: R–SH → RS* + ½ H₂; bare Co(0001); 2.72 molecules per nm²", "what_changes": "the tail", "about": "These values are gathered from the members' own records, and the series may have further members that aren't given here. A pair of members is compared in the methods that have both. The methods disagree on it if two put it in opposite orders, each by more than any stated margin, and it's otherwise too close to tell if one is within that margin. Signs are counted likewise. A percentage is null where the mean size is within the margin. Agreement between methods doesn't show that they're right.", "quantities": [{"quantity": "the energy of the equation, per molecule, in eV", "methods_and_checks": ["Plane-wave PAW DFT in VASP 6.6.1, at 0 K with no vibrations. rev-vdW-DF2 relaxed the structures, and r²SCAN+rVV10, optB88-vdW and BEEF-vdW are single points on those. These calculations missed our marks against measured monolayers, as their changes of work function are off by 69 to 87%, mostly too negative, and their energies are unchecked. A second, harder search of 55 random layers found a packing over 0.1 eV lower for 3 of them, by up to 0.3 eV (16%). It moved their changes of work function, which depend strongly on the packing, by about 0.14 eV (12%) on average, and by up to 1.6 eV."], "members": [{"member": "R = 1H,1H,2H,2H-perfluorohexyl", "rev-vdW-DF2": -2.07, "r²SCAN+rVV10": -2.11, "optB88-vdW": -2.22, "BEEF-vdW": -1.64}, {"member": "R = pentafluorophenyl", "note": "A ring has leant over, and binds the metal through its own carbons, so its values are unlike an upright layer's, which in BEEF-vdW is often the lower. Another packing fell 0.59 eV a molecule lower in rev-vdW-DF2, as its S–C bond parted, so this layer may not last.", "rev-vdW-DF2": -2.13, "optB88-vdW": -2.03, "BEEF-vdW": -1.06}, {"member": "R = 1H,1H,2H,2H-perfluorodecyl", "rev-vdW-DF2": -2.4, "r²SCAN+rVV10": -2.5, "optB88-vdW": -2.74, "BEEF-vdW": -2.14}]}, {"quantity": "the change of work function, in eV", "methods_and_checks": ["Plane-wave PAW DFT in VASP 6.6.1, at 0 K with no vibrations. rev-vdW-DF2 relaxed the structures, and r²SCAN+rVV10, optB88-vdW and BEEF-vdW are single points on those. These calculations missed our marks against measured monolayers, as their changes of work function are off by 69 to 87%, mostly too negative, and their energies are unchecked. A second, harder search of 55 random layers found a packing over 0.1 eV lower for 3 of them, by up to 0.3 eV (16%). It moved their changes of work function, which depend strongly on the packing, by about 0.14 eV (12%) on average, and by up to 1.6 eV."], "members": [{"member": "R = 1H,1H,2H,2H-perfluorohexyl", "rev-vdW-DF2": -0.84, "r²SCAN+rVV10": -0.93, "optB88-vdW": -0.8, "BEEF-vdW": -0.67}, {"member": "R = pentafluorophenyl", "note": "A ring has leant over, and binds the metal through its own carbons, so its values are unlike an upright layer's, which in BEEF-vdW is often the lower. Another packing fell 0.59 eV a molecule lower in rev-vdW-DF2, as its S–C bond parted, so this layer may not last.", "rev-vdW-DF2": 0.25, "optB88-vdW": 0.32, "BEEF-vdW": 0.51}, {"member": "R = 1H,1H,2H,2H-perfluorodecyl", "rev-vdW-DF2": -0.2, "r²SCAN+rVV10": -0.28, "optB88-vdW": -0.16, "BEEF-vdW": -0.04}]}]}